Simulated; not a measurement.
{"formula": "Tl2Mg(SeO3)2", "space_group": "R-3m", "property": "band gap", "method": {"name": "HSE06, without phonons or spin–orbit coupling, but for the values that name the coupling", "program": "dft", "known_error": "In our tests on 56 compounds of Tl, Pb or Bi, HSE06 without spin–orbit coupling missed the measured gap by 0.5 eV on average, and was usually too wide."}, "notes": ["HSE06's band edges were sought on its k-mesh, at points where the ground state's bands lie at or near their edges, and where its own levels pointed to a narrower gap. So a place that symmetry doesn't fix is usually taken from those bands, and is only rough.", "The change that spin–orbit coupling makes to the gap is from HSE06 made self-consistent with it.", "In our tests on 16 gaps under 4 eV, HSE06 with the coupling was 0.2 eV narrower than measured on average, and it can be 1 eV narrower in an ionic crystal.", "Coordinates of k are in the reciprocal axes of the conventional cell."], "structure": {"cell": {"a": 5.568, "c": 19.464}, "sites": [["Tl", "6c", 0, 0, 0.1959], ["Mg", "3a", 0, 0, 0], ["Se", "6c", 0, 0, 0.3646], ["O", "18h", 0.1602, 0.8398, 0.599]], "relaxed_in": "r²SCAN", "starting_structure": "a guess, made by putting other elements into another crystal's structure, and relaxing or resizing it with learned potentials"}, "values": {"band_gap_eV": 4.14, "gap_type": "indirect", "valence_top_at": "Γ", "conduction_bottom_at": "near k = (0.33, 0.33, 0)", "least_direct_gap_eV": 4.27, "least_direct_gap_at": "near k = (0.02, 0.09, 0.04)", "band_gap_with_spin_orbit_eV": 3.64, "gap_type_with_spin_orbit": "direct, or nearly so", "least_direct_gap_with_spin_orbit_eV": 3.64}, "ground_state": {"method": "r²SCAN", "program": "dft", "energy_above_hull_meV_per_atom": 0, "band_gap_eV": 3.52, "band_gap_with_spin_orbit_eV": 2.97, "magnetic_order": "none"}, "run_times": {"this_property": ["HSE06 single point with band energies, 2 runs (11 atoms): 16 s (25 k-points, bands at 2 k-points) and 18 s (36 k-points, bands at 5 k-points) on 16 vCPUs (Intel Xeon).", "HSE06+SOC single point with band energies (11 atoms, 25 k-points, bands at 2 k-points): 1.7 min on 16 vCPUs (Intel Xeon).", "Together these used 36 vCPU-minutes."]}}